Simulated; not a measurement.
{"formula": "Ag9GaS6", "space_group": "P1", "property": "Seebeck coefficient against doping and temperature", "of": {"carriers": "holes"}, "method": {"name": "Boltzmann equation at a constant relaxation time, on r²SCAN's bands with spin–orbit coupling", "program": "The DFT code and BoltzTraP2 26.3.1", "known_error": "In our tests on 18 doped crystals with gaps under 1 eV in r²SCAN, it missed 76 measured coefficients by 24 μV/K in the median, and nine in ten by under 100."}, "notes": ["BoltzTraP2 interpolated the bands from 356 k-points that symmetry leaves distinct, and misses further points near the edges by about 2 meV.", "The undoped values hang on the gap, and the coefficient above all on the assumption that electrons and holes have the same relaxation time. At 300 K they hold only for a perfect crystal, since a real one's defects can outnumber so few carriers.", "Each mass is that of one parabolic band with as many holes and the same conductivity or Seebeck coefficient. Those are of the holes alone, and count the undoped crystal's own among them.", "The values without an axis are for grains of all orientations side by side. In so low a symmetry the axes are the conductivity's principal ones, which are found anew at each doping and temperature.", "While one sign of carrier conducts, the coefficient depends on how the relaxation time changes with energy, and not on its length. The second set of values has scattering in proportion to the density of states, which in doped crystals missed measurements by more, nearly always falling short, and sometimes had the wrong sign.", "Doping only moves the Fermi level in the static crystal's bands, which is crude at 10²¹ per cm³. Phonon drag and polarons are left out, and whether the crystal can be so doped or so heated isn't calculated.", "The remaining notes are on the crystal's structure and ground state.", "r²SCAN puts Cu's and Ag's filled d levels too high, so such a compound's gap is typically 0.6 to 1.1 eV too narrow, and can close."], "caution": "Some of these results are doubtful; see the notes after them.", "values": {"net_doping_per_cm3": [1e+18, 1e+19, 1e+20, 1e+21], "seebeck_coefficient_microvolt_per_K": {"300 K": [571, 375, 193, 78], "600 K": [-185, 393, 297, 133], "900 K": [-185, -104, 310, 173]}, "seebeck_coefficient_with_scattering_by_density_of_states_microvolt_per_K": {"300 K": [434, 294, 120, 11], "600 K": [-307, -362, 145, 54], "900 K": [-174, -221, -273, 57]}, "seebeck_coefficient_by_axis_microvolt_per_K": {"best conducting": {"300 K": [546, 351, 170, 77], "600 K": [-203, 370, 293, 132], "900 K": [-193, -130, 312, 172]}, "second": {"300 K": [580, 385, 200, 86], "600 K": [-179, 396, 283, 146], "900 K": [-180, -95, 303, 183]}, "third": {"300 K": [603, 407, 221, 70], "600 K": [-168, 418, 319, 119], "900 K": [-179, -82, 313, 162]}}, "conductivity_over_relaxation_time_1e18_per_ohm_m_s": {"300 K": [0.02, 0.2, 1.8, 13], "600 K": [0.12, 0.16, 1.4, 11], "900 K": [0.87, 0.58, 1.1, 8.7]}, "conductivity_over_relaxation_time_by_axis_1e18_per_ohm_m_s": {"best conducting": {"300 K": [0.027, 0.26, 2.2, 14], "600 K": [0.13, 0.17, 1.4, 11], "900 K": [1.0, 0.65, 1.2, 9.3]}, "second": {"300 K": [0.02, 0.2, 1.9, 13], "600 K": [0.12, 0.16, 1.4, 11], "900 K": [0.88, 0.59, 1.1, 9.0]}, "third": {"300 K": [0.014, 0.14, 1.4, 11], "600 K": [0.095, 0.14, 1.2, 9.7], "900 K": [0.73, 0.5, 1.0, 7.8]}}, "undoped_seebeck_coefficient_microvolt_per_K": {"300 K": -493, "600 K": -258, "900 K": -188}, "undoped_seebeck_coefficient_with_scattering_by_density_of_states_microvolt_per_K": {"300 K": -573, "600 K": -265, "900 K": -168}, "undoped_seebeck_coefficient_by_axis_microvolt_per_K": {"best conducting": {"300 K": -483, "600 K": -265, "900 K": -195}, "second": {"300 K": -497, "600 K": -255, "900 K": -183}, "third": {"300 K": -503, "600 K": -253, "900 K": -183}}, "undoped_conductivity_over_relaxation_time_1e18_per_ohm_m_s": {"300 K": 0.0018, "600 K": 0.17, "900 K": 0.93}, "undoped_conductivity_over_relaxation_time_by_axis_1e18_per_ohm_m_s": {"best conducting": {"300 K": 0.0022, "600 K": 0.2, "900 K": 1.1}, "second": {"300 K": 0.0018, "600 K": 0.17, "900 K": 0.93}, "third": {"300 K": 0.0014, "600 K": 0.14, "900 K": 0.78}}, "undoped_carriers_of_each_sign_per_cm3": {"300 K": 7600000000000000.0, "600 K": 8.7e+17, "900 K": 5.8e+18}, "fermi_level_below_the_valence_band_top_eV": {"300 K": [-0.11, -0.05, 0.02, 0.14], "600 K": [-0.26, -0.17, -0.04, 0.11], "900 K": [-0.35, -0.3, -0.14, 0.07]}, "conductivity_mass_in_electron_masses": {"300 K": [1.4, 1.4, 1.5, 2.2], "600 K": [2.0, 2.0, 2.1, 2.7], "900 K": [2.7, 2.7, 2.8, 3.2]}, "seebeck_mass_in_electron_masses": {"300 K": [1.8, 1.8, 2.0, 2.7], "600 K": [2.3, 2.3, 2.3, 2.6], "900 K": [2.5, 2.5, 2.5, 2.5]}, "highest_power_factor_over_relaxation_time_1e10_W_per_m_K2_s": {"300 K": 7.8, "600 K": 19, "900 K": 26}, "doping_at_that_power_factor_per_cm3": {"300 K": 7e+20, "600 K": 7e+20, "900 K": 1e+21}, "seebeck_coefficient_at_that_power_factor_microvolt_per_K": {"300 K": 91, "600 K": 155, "900 K": 173}, "with_a_coefficient_of_at_least_100_microvolt_per_K": {"highest_power_factor_over_relaxation_time_1e10_W_per_m_K2_s": {"300 K": 7.8}, "doping_at_that_power_factor_per_cm3": {"300 K": 5e+20}, "seebeck_coefficient_at_that_power_factor_microvolt_per_K": {"300 K": 101}}, "gap_of_these_bands_eV": 0.36}, "structure": {"cell": {"a": 7.569, "b": 7.614, "c": 7.651, "alpha": 89.96, "beta": 60.43, "gamma": 60.32}, "sites": [["Ag", "1a", 0, 0, 0], ["Ag", "1a", 0.0283, 0.1967, 0.6112], ["Ag", "1a", 0.2842, 0.7417, 0.5503], ["Ag", "1a", 0.3285, 0.9634, 0.1316], ["Ag", "1a", 0.4809, 0.5061, 0.0033], ["Ag", "1a", 0.5205, 0.9855, 0.5415], ["Ag", "1a", 0.6091, 0.344, 0.5738], ["Ag", "1a", 0.6783, 0.0521, 0.8531], ["Ag", "1a", 0.9305, 0.6208, 0.5372], ["Ga", "1a", 0.9487, 0.5071, 0.0472], ["S", "1a", 0.1801, 0.3894, 0.6857], ["S", "1a", 0.2066, 0.3651, 0.154], ["S", "1a", 0.4657, 0.7339, 0.7658], ["S", "1a", 0.6931, 0.3978, 0.1918], ["S", "1a", 0.7125, 0.8688, 0.1458], ["S", "1a", 0.9751, 0.9537, 0.4579]], "relaxed_in": "r²SCAN", "starting_structure": "a guess, made by putting other elements into another crystal's structure, and relaxing or resizing it with learned potentials"}, "ground_state": {"method": "r²SCAN", "program": "dft", "energy_above_hull_meV_per_atom": 0, "magnetic_order": "none"}, "notes_on_the_results": {"notes": ["The undoped crystal's own electrons and holes change the coefficient by 10 μV/K or more up to 10¹⁹ per cm³ at 600 K and up to 10²⁰ at 900 K, and the second set's often at heavier doping and lower temperature too. Those values, of which some even have their sign reversed, hang on the gap, and on giving electrons and holes the same relaxation time. r²SCAN usually makes a gap too narrow. HSE06 gives these bands a gap of 0.89 eV.", "The bands have a gap of 0.36 eV, against a gap of 0.38 eV without spin–orbit coupling.", "Within 0.3 eV of their top, the valence bands have maxima at a point near k = (0.04, −0.05, 0.08) (one valley, in one spin–orbit branch) and at Γ (one valley, 0.19 eV lower). Here k is in the reciprocal axes of the conventional cell. Valleys with a barrier of under 15 meV between them count as one. Where the coupling parts the spins, a valley that is named for a point may lie beside it.", "The highest power factor is sought among the dopings of 10¹⁷ to 10²¹ per cm³ that give the coefficient the carriers' own sign, and leave the Fermi level within 0.5 eV of the gap. At 900 K it is still rising at one of those limits. At 300 K its coefficient is under 100 μV/K in size, so the carriers' own conduction of heat would leave a poor thermoelectric."]}, "run_times": {"this_property": ["r²SCAN+SOC single point with band energies, 5 runs (16 atoms, 4×4×4 k-mesh): from 64 s (bands at 63 k-points) to 3.4 min (bands at 102 k-points) on 16 vCPUs (Intel Xeon), summing to 11 min.", "BoltzTraP2, band interpolation and Boltzmann transport (16 atoms, 18 bands, 356 irreducible k-points): 27 s on 4 vCPUs (AMD EPYC).", "BoltzTraP2, band interpolation and search for valleys (16 atoms, 18 bands, 356 irreducible k-points): 20 s on 4 vCPUs (AMD EPYC).", "Together these used 2.9 vCPU-hours."]}}